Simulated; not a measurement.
{"formula": "MnAl10", "space_group": "Fd-3m", "property": "magnetocrystalline anisotropy and orbital moments", "method": {"name": "r²SCAN with spin–orbit coupling, by second variation with a local stand-in for r²SCAN's exchange–correlation kernel in the spins' response", "program": "dft", "known_error": "We haven't tested its orbital moments against measurements."}, "notes": ["Orbital moments are means over a site's atoms, within atomic spheres, in second variation, and positive where parallel to the atom's spin.", "The finest k-mesh has 64 points, with 379 empty bands and a smearing of 0.1 eV.", "An element's sites are numbered as they come in the structure.", "The remaining notes are on the crystal's structure and ground state.", "r²SCAN can give a metal moments that are too large, or that the real one lacks, and can choose the wrong order."], "values": {"anisotropy_constant_MJ_per_m3": null, "spin_magnetisation_T": 0.12, "orbital_moments_μB": {"spins along a": {"Mn": 0.007}}}, "structure": {"origin_choice": 2, "cell": {"a": 14.267}, "sites": [["Mn", "16c", 0, 0, 0], ["Al", "16d", 0.5, 0.5, 0.5], ["Al", "48f", 0.2628, 0.125, 0.125], ["Al", "96g", 0.0594, 0.0594, 0.8237]], "relaxed_in": "r²SCAN", "starting_structure": "a guess, made by putting other elements into another crystal's structure, and relaxing or resizing it with learned potentials"}, "ground_state": {"method": "r²SCAN", "program": "dft", "energy_above_hull_meV_per_atom": 59, "magnetic_order": "ferromagnetic"}, "notes_on_the_results": {"notes": ["Spin–orbit coupling is added to the collinear state by second variation. In r²SCAN the spin moments within atomic spheres are Mn 2.25, Al2 −0.03 μB.", "The crystal and its order are cubic, so to second order in the coupling no direction is favoured. The fourth-order constant that is left isn't calculated. In a metal it is usually some hundredths of a MJ/m³, but can be much more where an atom has a large orbital moment."]}, "run_times": {"this_property": ["r²SCAN single point with force-theorem magnetic anisotropy (44 atoms, 4×4×4 k-mesh, spin-polarised): 95 s on 16 vCPUs (AMD EPYC)."]}}